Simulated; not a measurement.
{"formula": "Ra2NCl", "space_group": "R-3m", "property": "orbital make-up of the electronic states", "method": {"name": "r²SCAN+rVV10, with Löwdin's projections of the states", "program": "our DFT code", "known_error": "In our tests on 61 crystals, our DFT code and VASP agreed within 0.05 eV on a centre and 1 point on a share nine times in ten, but another choice of orbitals often changes a share by 10 to 60% of itself, and typically moves a centre by 0.1 eV, or by 0.3 for an early metal's d and 0.7 for a metal's p."}, "notes": ["Our DFT code projects the states on free atoms' orbitals, made orthogonal by Löwdin's method, and our own script averages over energy, so counts and shares are approximate.", "A shell's centre is the mean energy of the middle 80% of its filled states, over all its element's atoms, and its marks are the means around their 10% and 90% points. Its count includes its share of the bonds, so a formally empty shell has one too.", "What a shell has below the lowest energy that is counted, as in the 2s bands of N, O and F, is left out, so its count can be short.", "Energies are from the valence-band top, and states are counted down to −12 eV. A shell may have gaps between its marks, so its centre is a mean and needn't be a level. Weight in a distant band can pull a mark far out, and the centre too.", "The shares of the highest filled and the lowest empty state are means over any states that are degenerate with them. Those within 0.3 eV can differ, since a flatter band nearby can outweigh that state.", "The rest of the states lies in shells that aren't named, such as most elements' outer s, or in no orbital, as between the atoms. Most metals' empty p shells aren't projected on, so their neighbours' counts and shares take in part of that weight.", "The empty d shell of Ra is projected on for the shares, and not for the counts.", "The d shell of Ra is wide enough to take in part of the neighbours' states, so its weight in the filled states can be too high.", "The values leave out spin–orbit coupling.", "The remaining notes are on the crystal's structure and ground state.", "Nearly all the compounds of Ra from which the hull is built are copies of like elements' compounds, so a missing competing phase is likelier than usual.", "The gap in r²SCAN+rVV10 is typically 20 to 30% too narrow, by our tests."], "values": {"filled_shells": {"N 2p": {"electrons_per_atom": 4.8, "centre_eV": -0.59, "lower_mark_eV": -1.3, "upper_mark_eV": -0.2}, "Cl 3p": {"electrons_per_atom": 5.8, "centre_eV": -4.81, "lower_mark_eV": -5.1, "upper_mark_eV": -4.5}}, "shares_within_0.3_eV_of_the_valence_band_top_percent": {"N 2p": 73, "Ra 6d": 17, "Cl 3p": 1, "the rest": 8}, "shares_within_0.3_eV_of_the_conduction_band_bottom_percent": {"Ra 6d": 90, "N 2p": 1, "Cl 3p": 1, "the rest": 9}, "shares_of_the_highest_filled_state_percent": {"N 2p": 76, "Ra 6d": 12, "Cl 3p": 4, "the rest": 8}, "shares_of_the_lowest_empty_state_percent": {"Ra 6d": 96, "the rest": 4}}, "structure": {"cell": {"a": 4.188, "c": 23.66}, "sites": [["Ra", "6c", 0, 0, 0.2685], ["N", "3a", 0, 0, 0], ["Cl", "3b", 0, 0, 0.5]], "relaxed_in": "r²SCAN+rVV10", "starting_structure": "a guess, made by putting other elements into another crystal's structure, with its cell estimated from like compounds, by learned potentials and a fit to DFT's volumes"}, "ground_state": {"method": "r²SCAN+rVV10", "program": "our DFT code", "energy_above_hull_meV_per_atom": 0, "magnetic_order": "none"}, "run_times": {"this_property": ["Our DFT code, r²SCAN+rVV10 single point with density of states, 2 runs (4 atoms, 7×7×7 k-mesh, 16×16×16 k-mesh for the density of states): 24 to 26 s each on 16 vCPUs (Intel Xeon).", "Of these, the runs added for the analysis of the shells (methods run: r²SCAN+rVV10) used 6.9 vCPU-minutes.", "Of these, the runs added for the analysis of the band edges (methods run: r²SCAN+rVV10) used 6.4 vCPU-minutes.", "A calculation may also rest on runs that weren't added for it."]}}